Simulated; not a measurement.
{"formula": "ScTa2(P2O7)3", "space_group": "P2_1/c", "property": "orbital make-up of the electronic states", "method": {"name": "r²SCAN, with Löwdin's projections of the states", "program": "our DFT code", "known_error": "In our tests on 61 crystals, our DFT code and VASP agreed within 0.05 eV on a centre and 1 point on a share nine times in ten, but another choice of orbitals often changes a share by 10 to 60% of itself, and typically moves a centre by 0.1 eV, or by 0.3 for an early metal's d and 0.7 for a metal's p."}, "notes": ["Our DFT code projects the states on free atoms' orbitals, made orthogonal by Löwdin's method, and our own script averages over energy, so counts and shares are approximate.", "A shell's centre is the mean energy of the middle 80% of its filled states, over all its element's atoms, and its marks are the means around their 10% and 90% points. Its count includes its share of the bonds, so a formally empty shell has one too.", "Energies are from the Fermi level, and states are counted down to −12 eV. A shell may have gaps between its marks, so its centre is a mean and needn't be a level. Weight in a distant band can pull a mark far out, and the centre too.", "Densities of states are of both spins, and are converged to about 5%, except beside narrow peaks and in dips. Those at the Fermi level are averaged over about 0.1 eV, so beside a steep edge they take in its tail.", "The rest of the states lies in shells that aren't named, such as most elements' outer s, or in no orbital, as between the atoms. Most metals' empty p shells aren't projected on, so their neighbours' counts and shares take in part of that weight.", "The d shell of Sc is wide enough to take in part of the neighbours' states, so its weight in the filled states and at the Fermi level can be too high.", "These states are calculated without spin–orbit coupling, which would split Ta 5d.", "The remaining notes are on the crystal's structure and ground state.", "Without a U, r²SCAN can turn an insulating oxide or halide with moments into a metal.", "r²SCAN can give a metal moments that are too large, or that the real one lacks, and can choose the wrong order."], "caution": "Some of these results are doubtful; see the notes after them.", "structure": {"cell": {"a": 6.572, "b": 8.053, "c": 16.803, "beta": 111.9}, "sites": [["Sc", "2a", 0, 0, 0], ["Ta", "4e", 0.2958, 0.0215, 0.333], ["P", "4e", 0.1774, 0.6072, 0.337], ["P", "4e", 0.2072, 0.1109, 0.517], ["P", "4e", 0.4561, 0.6067, 0.6677], ["O", "2c", 0, 0, 0.5], ["O", "4e", -0.0098, 0.0709, 0.2529], ["O", "4e", 0.1346, 0.5118, 0.4052], ["O", "4e", 0.1646, 0.2205, 0.0436], ["O", "4e", 0.2031, 0.7064, 0.8539], ["O", "4e", 0.2377, 0.1112, 0.4308], ["O", "4e", 0.2736, 0.6279, 0.5829], ["O", "4e", 0.3722, 0.5733, 0.7399], ["O", "4e", 0.3824, 0.249, 0.3073], ["O", "4e", 0.4086, 0.5562, 0.3337], ["O", "4e", 0.395, 0.0221, 0.5853]], "relaxed_in": "r²SCAN", "starting_structure": "a guess, made by putting other elements into another crystal's structure, and relaxing or resizing it with learned potentials"}, "values": {"filled_shells": {"Sc 3d": {"electrons_per_atom": 1.1, "centre_eV": -7.45, "lower_mark_eV": -9.9, "upper_mark_eV": -5.2}, "Ta 5d": {"electrons_per_atom": 2.2, "centre_eV": -7.32, "lower_mark_eV": -11.2, "upper_mark_eV": -0.5}, "P 3p": {"electrons_per_atom": 0.9, "centre_eV": -9.2, "lower_mark_eV": -11.3, "upper_mark_eV": -6.2}, "O 2p": {"electrons_per_atom": 4.7, "centre_eV": -6.98, "lower_mark_eV": -10.2, "upper_mark_eV": -4.8}}, "states_at_the_fermi_level_per_eV_per_atom": 0.13, "mean_states_per_eV_per_atom_in_ranges_from_the_fermi_level": {"−1.5 to 0 eV": 0.022, "−0.3 to 0 eV": 0.11, "0 to 0.3 eV": 0.12, "0 to 1.5 eV": 0.24}, "shares_at_the_fermi_level_percent": {"Ta 5d": 72, "O 2p": 18, "P 3p": 4, "the rest": 6}, "states_at_the_fermi_level_per_eV_per_atom_of_its_element": {"Sc 3d": 0.013, "Ta 5d": 1.43, "P 3p": 0.027, "O 2p": 0.034}}, "ground_state": {"method": "r²SCAN", "program": "our DFT code", "energy_above_hull_meV_per_atom": 15, "magnetic_order": "ferromagnetic", "kind_of_order_is_decided_in_this_method": false}, "notes_on_the_results": {"notes": ["What a shell has below the lowest energy that is counted, as in the 2s bands of N, O and F, is left out, so its count can be short. That limit may run through a band here, so the marks and centres of P 3p and O 2p may depend on it.", "Within 1.5 eV of the Fermi level the density of states, per eV and atom and averaged over about 0.1 eV, is highest (0.57) at +0.65 eV. It stays above half of that from +0.43 to +0.93 eV. Unaveraged, it is under 0.002, as in a gap or a very light band, from about −4.38 to −0.28 eV.", "The remaining notes are on the crystal's structure and ground state.", "The magnetic order is undecided, since the lowest states are too close to rank with confidence.", "The ground state's Fermi level lies about 0.3 eV above a gap of about 4.1 eV, with 2 electrons between them for every 60 atoms. A functional without exact exchange, or a high symmetry, can spread out a carrier that the real crystal traps."]}, "run_times": {"this_property": ["Our DFT code, r²SCAN single point with density of states (60 atoms, 90 k-points, 400-point k-mesh for the density of states, spin-polarised): 12 min on 16 vCPUs (AMD EPYC)."]}}